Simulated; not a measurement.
{"formula": "Ca2MnN3", "space_group": "P-1", "property": "band gap", "method": {"name": "HSE06, without phonons or spin–orbit coupling", "program": "dft", "known_error": "In our tests on 44 magnetic insulators of 3d metals, HSE06 missed the measured gap, mostly an edge of absorption, by 0.7 eV on average, and was usually too wide."}, "notes": ["HSE06 can hold up moments and open a false gap in a compound that is really a metal, as many with one d electron or a mixed valence are.", "Coordinates of k are in the reciprocal axes of the conventional cell.", "The remaining notes are on the crystal's structure and ground state.", "r²SCAN can choose the wrong magnetic order, or give one to a crystal that really has none."], "values": {"band_gap_eV": 1.69, "gap_type": "direct", "valence_top_at": "zone-boundary point k = (0, 0.5, 0.5)", "conduction_bottom_at": "zone-boundary point k = (0, 0.5, 0.5)", "least_direct_gap_eV": 1.69}, "structure": {"cell": {"a": 5.399, "b": 5.69, "c": 6.268, "alpha": 73.68, "beta": 69.56, "gamma": 64.33}, "sites": [["Ca", "2i", 0.0807, 0.1911, 0.1616], ["Ca", "2i", 0.3454, 0.554, 0.2971], ["Mn", "2i", 0.3545, 0.0614, 0.6845], ["N", "2i", 0.1289, 0.3746, 0.7416], ["N", "2i", 0.304, 0.916, 0.4829], ["N", "2i", 0.3795, 0.8301, 0.9244]], "relaxed_in": "r²SCAN", "starting_structure": "a guess, made by putting other elements into another crystal's structure, and relaxing or resizing it with learned potentials"}, "ground_state": {"method": "r²SCAN", "program": "dft", "energy_above_hull_meV_per_atom": 0, "band_gap_eV": 0.53, "magnetic_order": "antiferromagnetic"}, "run_times": {"this_property": ["HSE06 single point with band energies (12 atoms, 48 k-points, bands at 5 k-points, spin-polarised): 70 s on 16 vCPUs (AMD EPYC)."]}}